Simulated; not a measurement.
{"property": "segregation of a dopant, solute or vacancy to a planar fault", "host": "AlSb", "host_structure": "zinc-blende", "fault": "intrinsic stacking fault on (1 1 1)", "guest": "Si on a site of Al, at a charge of +1", "series": ["Guests on sites of Al at the intrinsic stacking fault on (1 1 1) in zinc-blende AlSb"], "definition": "A segregation energy is that of the cell with the guest at a site, less that with it at the reference, 13.8 Å from the fault's middle. A negative one means that the fault binds the guest. The cell has a uniform background of opposite charge, and no free carriers. The record is for this charge alone, which needn't be the stable one. The fault is polar: in r²SCAN an electron's potential energy steps by +0.005 eV across it, as the height rises towards the cation face. So a positive guest lies 0.005 eV higher anywhere below the fault, until free carriers screen the step. Its energies are shifted to count from the crystal on the other side, with the repeated cell's own field taken out. Every method takes r²SCAN's step, so they agree more than they otherwise would. ", "method": "r²SCAN in VASP 6.6.1, with plane waves and PAW, in a fixed periodic cell of 192 sites, in which the faults lie 29 Å apart and the guest 15.1 Å from its images. The learned potential PET-MAD, which knows no charge, relaxed 20 starts, with the guest or its neighbours pushed off each site. r²SCAN relaxed every atom, from each ideal site, shaken and without symmetry. It took the PAW files Sb_GW, Al and Si, and our own optimiser moved the atoms. Any Bader charges are critic2's, on VASP's grid, and any moments are within the PAW spheres. The plane waves had a cutoff of 350 eV, with Gaussian smearing of 0.01 eV, and energies are taken to zero width. The k-mesh was 2×2×1, shifted off Γ. Each final structure was run with and without spin, unless it had closed shells and a gap of over 0.4 eV, and the lower state kept. HSE06 and PBEsol repeated the main sites as single points on r²SCAN's structures, at 350 and 350 eV. The structures were scaled by 0.998 for PBEsol, which brings the pure host to that functional's own volume. HSE06 began from r²SCAN's spin, at the one k-point (¼, ¼, ¼) and with a coarser grid for the orbitals, and its energies add r²SCAN's change from those to its own mesh and grid. There is no spin–orbit coupling, and no vibration or temperature. Neighbours are listed out to 3.26 Å, or to 1.22 times the nearest one's distance if that is more. The clean fault's and the perfect crystal's values are from smaller cells, with their own meshes and cutoffs. VASP's warning BRMIX is harmless where it comes from starting a charged cell with neutral atoms' densities.", "known_errors": "No segregation energy has been checked against a measurement. Wider or longer cells moved ten guests' energies by 0.003 eV (3%) on average, and at most by 0.019. A search with about three times the starts, and harder shakes, changed one of 32 cases drawn at random by over 0.01 eV: an interstitial H, by 0.08. None of those guests had a lone pair. Any checks and tests that are quoted were made in another program, our DFT code, on like cells. On 33 cases in semiconductors, the two programs' segregation energies differed on average by 0.005 eV (2%) in r²SCAN and 0.004 (2%) in HSE06, and at most by 0.04 of 1.5 eV.", "segregation_energy_on_the_site_nearest_the_fault's_middle_eV": {"r2SCAN": 0.009, "HSE06": 0.011, "PBEsol": 0.009}, "agreement": "A method is within 0.01 of zero, so the sign is unsure. They span 0.002, or 21% of their mean size.", "lowest_site_near_the_fault": {"height_ang": 4.03, "segregation_energy_eV": {"r2SCAN": 0.0, "HSE06": 0.0, "PBEsol": 0.001}}, "sites": [{"height_ang": 0.45, "segregation_energy_eV": {"r2SCAN": 0.009, "HSE06": 0.011, "PBEsol": 0.009}, "r2SCAN": {"without_the_guest": {"stacking": "hexagonal", "neighbours_ang": "3 Sb at 2.679, 1 Sb at 2.688"}, "neighbours_ang": "3 Sb at 2.629, 1 Sb at 2.640", "move_off_the_site_ang": 0.0, "bader_charge_e": 0.2, "gap_on_a_mesh_that_misses_the_band_edges_eV": 1.27}}, {"height_ang": -3.14, "segregation_energy_eV": {"r2SCAN": 0.014, "HSE06": 0.016, "PBEsol": 0.013}, "r2SCAN": {"without_the_guest": {"stacking": "hexagonal", "neighbours_ang": "3 Sb at 2.678, 1 Sb at 2.688"}, "neighbours_ang": "3 Sb at 2.632, 1 Sb at 2.641", "move_off_the_site_ang": 0.0, "bader_charge_e": 0.2, "gap_on_a_mesh_that_misses_the_band_edges_eV": 1.34}}, {"height_ang": 4.03, "segregation_energy_eV": {"r2SCAN": 0.0, "HSE06": 0.0, "PBEsol": 0.001}, "r2SCAN": {"without_the_guest": {"stacking": "cubic", "neighbours_ang": "4 Sb at 2.676"}, "neighbours_ang": "4 Sb at 2.628", "move_off_the_site_ang": 0.01, "bader_charge_e": 0.2, "gap_on_a_mesh_that_misses_the_band_edges_eV": 1.3}}, {"height_ang": 11.17, "segregation_energy_eV": {"r2SCAN": 0.0}, "r2SCAN": {"without_the_guest": {"stacking": "cubic", "neighbours_ang": "4 Sb at 2.676"}, "neighbours_ang": "4 Sb at 2.630", "move_off_the_site_ang": 0.0, "bader_charge_e": 0.2, "gap_on_a_mesh_that_misses_the_band_edges_eV": 1.31}}, {"height_ang": -13.85, "role": "the reference", "stands_at_eV": 0.005, "r2SCAN": {"without_the_guest": {"stacking": "cubic", "neighbours_ang": "4 Sb at 2.676"}, "neighbours_ang": "4 Sb at 2.630", "move_off_the_site_ang": 0.0, "bader_charge_e": 0.2, "gap_on_a_mesh_that_misses_the_band_edges_eV": 1.31}}], "clean_fault_r2SCAN": {"energy_mJ_per_m2": 29.4, "expansion_along_the_normal_ang": 0.032, "volume_for_each_site_ang3": 29.55}, "perfect_crystal_r2SCAN": {"space_group": "F-43m (216)", "unstrained_cell_to_which_the_indices_refer": {"a_ang": 6.181, "b_ang": 6.181, "c_ang": 6.181, "alpha": 90.0, "beta": 90.0, "gamma": 90.0}, "bulk_modulus_at_fixed_shape_and_sites_GPa": 56, "unstrained_gap_on_its_own_denser_mesh_eV": 1.49}, "structures_r2SCAN": {"about": "The atoms are those nearest the guest, in Å from it, with z along the fault's normal.", "cell_ang": [[13.112, -7.57, 0.0], [0.0, 15.14, 0.0], [0.0, 0.0, 28.58]], "at_a_height_of_0.45_ang": ["Si 0.000 0.000 0.000", "Sb -2.144 -1.237 -0.886", "Sb 2.144 -1.238 -0.886", "Sb -0.001 2.476 -0.885", "Sb -0.001 0.001 2.640", "Al 4.367 0.032 0.022", "Al 2.210 3.767 0.022", "Al -2.157 -3.798 0.023", "Al 2.155 -3.799 0.022", "Al -4.368 0.032 0.022", "Al -2.213 3.767 0.022", "Al 2.205 -1.274 3.563", "Al -2.208 -1.273 3.563", "Al -0.002 2.549 3.563", "Al -2.169 -1.251 -3.608", "Al 2.170 -1.252 -3.608", "Al 0.000 2.506 -3.608", "Sb 0.001 0.001 -4.514"], "at_the_reference": ["Si 0.000 0.000 0.000", "Sb -0.003 0.000 2.628", "Sb 2.146 1.240 -0.879", "Sb -0.002 -2.479 -0.879", "Sb -2.148 1.239 -0.879", "Al 4.368 -0.029 0.021", "Al 2.209 -3.769 0.021", "Al 2.158 3.799 0.021", "Al 2.205 -1.274 3.550", "Al -2.161 3.798 0.021", "Al 2.159 1.247 -3.590", "Al -2.211 -3.769 0.021", "Al -4.370 -0.029 0.021", "Al -0.002 2.548 3.550", "Al -2.209 -1.274 3.551", "Al -0.001 -2.494 -3.589", "Al -2.161 1.247 -3.589"]}, "run_times": ["r²SCAN relaxation of the perfect crystal, in VASP (2 atoms): 139 s on 16 vCPUs (AMD EPYC).", "r²SCAN relaxation of a fault, with single points of it and of the perfect crystal, in VASP, 2 runs (16 to 28 atoms): 606 to 911 s each on 32 vCPUs (AMD EPYC, Intel Xeon).", "a search of a guest's sites and forms on the learned potential PET-MAD (192 atoms): 55 s on 16 vCPUs (Intel Xeon).", "r²SCAN runs of the wide cell without a guest, in VASP, 2 runs (192 atoms): 1,537 to 4,555 s each on 32 vCPUs (AMD EPYC).", "r²SCAN relaxation and single point of a guest at one site, in VASP, 5 runs (192 atoms): 1,829 to 3,009 s each on 32 vCPUs (AMD EPYC).", "HSE06 single points on r²SCAN's structures, in VASP, 4 runs (192 atoms): 2,277 to 2,923 s each on 32 vCPUs (AMD EPYC, Intel Xeon).", "PBEsol search for the perfect crystal's volume, in VASP (2 atoms): 26 s on 16 vCPUs (AMD EPYC).", "PBEsol single points on r²SCAN's structures, in VASP, 4 runs (192 atoms): 455 to 671 s each on 32 vCPUs (AMD EPYC)."]}